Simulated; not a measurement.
{"material": "P6₃/mmc Cr₂AlC(0001) on P-3m1 BaMg₂P₂(0001)", "family": "metals on semiconductors and insulators", "design": {"substrate": "BaMg2P2", "film": "Cr2AlC", "fit": 1}, "method": "One abrupt interface between two stoichiometric slabs in vacuum, at 0 K, with the film strained to the substrate. Indices are on the axes of each space group's standard setting. Each crystal was relaxed beforehand in r²SCAN+rVV10 in VASP. The learned potential PET-MAD ranked its faces and endings, and with D3 chose the arrangement, and but for magnetic metals and some other magnets set the film's thinning and inner displacements and each slab's far face, which DFT holds as they are. r²SCAN+rVV10 in our DFT code (PAW, 480 eV, dipole correction) relaxed up to 6 Å on each side of the interface, and the same atoms of each slab alone, for up to three pairs of endings. The values are those of the pair with the highest work of separation less the cost of its two cuts, which is the potential's less what the bare slabs gain in DFT. Band edges are those of the unstrained bulk crystals in HSE06, plus any spin–orbit shift from r²SCAN in VASP, lined up by the atoms' potentials in each slab's middle, and followed to the interface along any field there.", "check_against_measurements": {"summary": "The barriers were compared with published measurements on 249 pairs, whatever face was measured and with a pair's two barriers related by its measured gap, and were 0.45 eV off for electrons and 0.53 for holes (root mean square), with the largest misses on wide gaps. Their differences between two substrates under one metal beat predicting none, though for electrons only narrowly without the gaps of over 5 eV, but those between two metals on one substrate didn't: they were 0.44 eV off against 0.38, though 70% of those measured at 0.2 eV or more had the right sign. The works were compared with those of 62 pairs, mostly from liquid drops on ceramics or glass and then raised by 28% (the median by which the solid metals' calculated surface energies exceed their liquids' measured surface tensions), and were 0.76 J/m² too high on average, most of all on nitrides, SiC and diamond, and their differences were worse than predicting none (1.04 against 0.54 J/m²). The dipole is unchecked. Where two metals' barriers were calculated to differ by 0.65 eV or more, the measured difference was typically a third of that, so a ranking of metals is the calculation's, and may not hold in real contacts. The 25 electron barriers that were calculated at 0.6 eV or less, with 1.5 eV or more for holes, were 0.5 eV too low on average. About a fifth of the library was added after this comparison: most of its magnets, ordered alloys and semimetals, every crystal of over 24 atoms, and those with Pr, Nd or a noble gas. Eleven electron barriers with those metals, seven of them Cr's, were then 0.77 eV off, or 0.43 without Cr on BN, which was 2.2 eV too low. Three more were stopped unfinished.", "properties": {"electron barrier": {"bar": "missed, with an error in a change of substrate of 0.63 eV, against a bar of 0.40 and 1.31 for predicting no change", "least_change_taken_as_resolved": "0.65 eV"}, "hole barrier": {"bar": "missed, with an error in a change of substrate of 0.80 eV, against a bar of 0.40 and 1.71 for predicting no change", "least_change_taken_as_resolved": "0.8 eV"}}, "failed": {"a barrier's change between two metals on one substrate": "an error of 0.44 eV, against a bar of 0.40 and 0.38 for predicting no change", "work of separation": "an error in a change of 1.04 J/m², against a bar of 0.45 and 0.54 for predicting no change"}}, "known_limit": "Against measurements of liquid metals on crystals with a gap, this method's works of separation did worse than predicting no change. They are those of ideal, clean faces, and can be many times the measured ones, above all on diamond, SiC and nitrides.", "warnings": ["Cr₂AlC is taken to have no magnetic order, and so has no spin here, whether or not r²SCAN would give it a moment.", "Nothing tests how far the two crystals would react in time, or whether this interface could be grown. Other faces, endings or oxygen contents can give very different values."], "caution": "Some of these results are doubtful; see the notes after them.", "substrate": {"formula": "BaMg2P2", "space_group": "P-3m1", "lattice_lengths_A": [4.35, 4.35, 7.578], "face": "(0001)", "cells_in_the_ending": 1, "outer_planes_before_relaxing": "Mg, P at 0.8 Å, Ba at 2.9 Å", "on_the_relaxed_bare_face": "each element's outermost atom lies at a depth of 0.0 Å for Mg, 0.6 Å for P and 2.7 Å for Ba", "hse06_gap_eV": 1.76, "r2scan_rvv10_gap_without_spin_orbit_coupling_eV": 1.44, "spin_orbit_coupling_included": true, "bare_ionisation_energy_eV": 4.38, "bare_electron_affinity_eV": 2.62}, "film": {"formula": "Cr2AlC", "space_group": "P6_3/mmc", "lattice_lengths_A": [2.824, 2.824, 12.603], "face": "(0001)", "cells_in_the_ending": 1, "outer_planes_before_relaxing": "Cr, C at 1.1 Å, Cr at 2.1 Å", "on_the_relaxed_bare_face": "each element's outermost atom lies at a depth of 0.0 Å for Cr, 1.0 Å for C and 4.2 Å for Al", "note": "The lattice lengths are the unstrained crystal's, and the bare levels the strained film's.", "bare_work_function_eV": 4.7}, "fit": "7 cells of Cr₂AlC(0001) on 3 of BaMg₂P₂(0001), with [1-540] along [1-100], in 49.2 Å² and 101 atoms; the film is strained by +0.8% and +0.8% in the plane and −0.8% along its normal", "values": {"electron_barrier_eV": -0.01, "hole_barrier_eV": 1.76, "work_of_separation_J_per_m2": 2.39, "shortest_distance_across_A": 2.46, "interface_dipole_eV": 2.08}, "standard_errors": {"electron_barrier_eV": 0.2, "hole_barrier_eV": 0.2, "interface_dipole_eV": 0.2}, "definitions": {"electron_barrier_eV": "The substrate's conduction edge less the Fermi level.", "hole_barrier_eV": "The Fermi level less the substrate's valence edge.", "work_of_separation_J_per_m2": "The energy to part the interface into two relaxed slabs, with the film still strained.", "shortest_distance_across_A": "The shortest distance between an atom of the substrate and one of the film.", "interface_dipole_eV": "How far joining raises the film's levels against the substrate's, from where a common vacuum level puts them.", "standard_errors": "Rough allowances for tied endings, a field in a slab, charge in r²SCAN's bands or a semimetal's gap on the k-mesh. They aren't statistical, and leave out the method's own error."}, "search": ["the learned potential PET-MAD, with D3's dispersion, relaxed 32 placings of 2 pairs of endings, and has a work of separation of 2.38 J/m² for this one", "BaMg₂P₂ ends, before relaxing and in one cell of its face, in Mg, P at 0.8 Å, Ba at 2.9 Å", "Cr₂AlC ends, before relaxing and in one cell of its face, in Cr, C at 1.1 Å, Cr at 2.1 Å"], "other_endings": ["in the same DFT with Cr₂AlC ending in Al, Cr at 2.1 Å, which ranks 1.38 J/m² behind: electron barrier 0.37 eV, hole barrier 1.39 eV, dipole +1.51 eV and work of separation 0.96 J/m², with a bare work function of 4.50 eV for Cr₂AlC and Al–Mg nearest across (its joined cell's furthest atom, of P, moved 0.45 Å)"], "bonding": "shortest distance across 2.46 Å (Cr–P, the film's atom first); contacts within 1.17 times their covalent radii and 0.7 Å of both atoms' shortest: Cr–P 14.2 per nm² at 2.46–2.75 Å, Cr–Mg 18.3 per nm² at 2.51–3.00 Å", "structure": {"cell_A": [[0.0, 7.534, 0.0], [-6.525, -3.767, 0.0], [0.0, 0.0, 48.0]], "symbols": "Mg P Ba P Mg Mg P Ba P Mg Mg P Ba P Mg Mg P Ba P Mg Mg P Ba P Mg Mg P Ba P Mg Mg P Ba P Mg Mg P Ba P Mg Mg P Ba P Mg Al Cr C Cr Al Cr C Cr Al Cr C Cr Al Cr C Cr Al Cr C Cr Al Cr C Cr Al Cr C Cr Al Cr C Cr Al Cr C Cr Al Cr C Cr Al Cr C Cr Al Cr C Cr Al Cr C Cr Al Cr C Cr", "substrate_atoms": 45, "positions_from_the_learned_potential_A": [[-2.18, 1.26, 7.43], [-4.35, 2.51, 7.98], [-4.35, 0.0, 10.17], [-2.17, 1.26, 12.25], [-4.35, 2.51, 13.01], [-2.17, 1.26, 14.87], [-4.35, 2.51, 15.63], [-4.35, -0.0, 17.73], [-2.17, 1.26, 19.83], [-4.35, 2.51, 20.59], [-2.17, 1.26, 22.45], [-4.35, 2.51, 23.2], [-4.35, 0.05, 25.22], [-2.16, 1.25, 28.14], [-4.41, 2.74, 27.91], [-4.36, -2.51, 7.43], [-0.0, 2.51, 7.98], [-6.52, -3.76, 10.17], [-4.35, -2.51, 12.25], [-0.0, 2.51, 13.01], [-4.35, -2.51, 14.87], [-0.0, 2.51, 15.63], [0.0, 0.0, 17.73], [-4.35, -2.51, 19.83], [-0.0, 2.51, 20.59], [-4.35, -2.51, 22.45], [-0.0, 2.51, 23.2], [-0.05, -0.02, 25.23], [-4.35, 5.02, 27.04], [-6.28, -1.3, 27.91], [-0.01, 5.02, 7.43], [-2.18, -1.26, 7.98], [-2.17, 3.77, 10.17], [-0.0, 5.02, 12.25], [-2.17, 6.28, 13.01], [-0.0, 5.02, 14.87], [-2.17, 6.28, 15.63], [-2.17, 3.77, 17.73], [-0.0, 5.02, 19.83], [-2.17, 6.28, 20.59], [-0.0, 5.02, 22.45], [-2.17, 6.28, 23.2], [-2.14, 3.74, 25.22], [-6.52, 1.26, 27.97], [-2.33, 6.1, 27.91], [-5.58, -1.44, 40.57], [-0.61, 1.78, 38.4], [-0.3, 3.4, 37.35], [-5.58, -1.44, 36.28], [-0.59, 1.79, 34.19], [-5.55, -1.47, 32.03], [-0.3, 3.39, 31.05], [-0.76, 1.72, 30.11], [-0.92, 0.17, 40.57], [-2.47, -0.37, 38.4], [-2.16, 1.25, 37.35], [-0.92, 0.17, 36.28], [-2.48, -0.38, 34.19], [-0.83, 0.14, 32.15], [-2.16, 1.25, 31.35], [-2.45, -0.19, 30.11], [-4.65, 3.4, 40.57], [-6.2, 2.86, 38.4], [-5.89, -3.06, 37.35], [-4.65, 3.4, 36.28], [-6.17, 2.86, 34.2], [-4.63, 3.45, 32.03], [-5.87, -3.07, 30.91], [-6.22, 2.77, 29.96], [-2.79, 5.56, 40.57], [-4.34, 5.01, 38.4], [-4.03, -0.91, 37.35], [-2.78, 5.55, 36.28], [-4.34, 5.02, 34.18], [-2.83, 5.55, 32.03], [-4.06, -0.91, 30.91], [-4.34, 5.02, 29.77], [-6.52, 1.25, 40.57], [-1.54, 4.48, 38.4], [-1.23, 6.09, 37.35], [-6.51, 1.25, 36.28], [-1.55, 4.51, 34.2], [-6.51, 1.25, 32.11], [-1.25, 6.1, 31.05], [-1.44, 4.52, 29.96], [-3.72, 0.71, 40.57], [-5.27, 0.17, 38.4], [-4.96, 1.78, 37.35], [-3.71, 0.71, 36.28], [-5.29, 0.15, 34.2], [-3.79, 0.66, 32.14], [-4.94, 1.8, 31.05], [-5.35, 0.25, 29.96], [-1.86, 2.87, 40.57], [-3.41, 2.32, 38.4], [-3.09, 3.94, 37.35], [-1.85, 2.86, 36.28], [-3.42, 2.34, 34.19], [-1.86, 2.96, 32.14], [-3.09, 3.98, 30.9], [-3.27, 2.22, 30.11]], "relaxed_positions_A": [[-2.18, 1.26, 7.43], [-4.35, 2.51, 7.98], [-4.35, 0.0, 10.17], [-2.17, 1.26, 12.25], [-4.35, 2.51, 13.01], [-2.17, 1.26, 14.87], [-4.35, 2.51, 15.63], [-4.35, 0.0, 17.73], [-2.17, 1.26, 19.83], [-4.35, 2.51, 20.59], [-2.17, 1.26, 22.45], [-4.35, 2.51, 23.2], [-4.34, 0.04, 25.26], [-2.17, 1.25, 28.18], [-4.43, 2.71, 27.92], [-4.36, -2.51, 7.43], [-0.0, 2.51, 7.98], [-6.52, -3.76, 10.17], [-4.35, -2.51, 12.25], [0.0, 2.51, 13.01], [-4.35, -2.51, 14.87], [0.0, 2.51, 15.63], [0.0, 0.0, 17.73], [-4.35, -2.51, 19.83], [0.0, 2.51, 20.59], [-4.35, -2.51, 22.45], [0.0, 2.51, 23.2], [-0.03, -0.02, 25.26], [-4.35, 5.02, 27.08], [-6.3, -1.28, 27.92], [-0.01, 5.02, 7.43], [-2.18, -1.26, 7.98], [-2.17, 3.77, 10.17], [0.0, 5.02, 12.25], [-2.17, 6.28, 13.01], [0.0, 5.02, 14.87], [-2.17, 6.28, 15.63], [-2.17, 3.77, 17.73], [0.0, 5.02, 19.83], [-2.17, 6.28, 20.59], [0.0, 5.02, 22.45], [-2.17, 6.28, 23.2], [-2.14, 3.74, 25.26], [-6.52, 1.26, 27.99], [-2.3, 6.1, 27.92], [-5.59, -1.43, 40.55], [-0.62, 1.79, 38.39], [-0.31, 3.41, 37.34], [-5.59, -1.44, 36.26], [-0.6, 1.8, 34.19], [-5.56, -1.46, 32.06], [-0.29, 3.4, 31.07], [-0.73, 1.74, 30.12], [-0.93, 0.18, 40.55], [-2.48, -0.36, 38.39], [-2.17, 1.25, 37.34], [-0.93, 0.18, 36.26], [-2.49, -0.38, 34.19], [-0.88, 0.14, 32.16], [-2.17, 1.25, 31.29], [-2.47, -0.23, 30.12], [-4.66, 3.41, 40.55], [-6.21, 2.87, 38.39], [-5.9, -3.05, 37.34], [-4.66, 3.41, 36.26], [-6.18, 2.87, 34.2], [-4.65, 3.45, 32.06], [-5.88, -3.07, 30.95], [-6.24, 2.79, 30.0], [-2.8, 5.56, 40.55], [-4.35, 5.02, 38.39], [-4.04, -0.9, 37.34], [-2.79, 5.56, 36.26], [-4.35, 5.02, 34.18], [-2.83, 5.55, 32.06], [-4.06, -0.9, 30.95], [-4.34, 5.02, 29.83], [-6.53, 1.26, 40.55], [-1.55, 4.48, 38.39], [-1.24, 6.1, 37.34], [-6.52, 1.25, 36.26], [-1.56, 4.52, 34.2], [-6.52, 1.25, 32.14], [-1.25, 6.09, 31.07], [-1.47, 4.5, 30.0], [-3.73, 0.72, 40.55], [-5.28, 0.18, 38.39], [-4.97, 1.79, 37.34], [-3.73, 0.72, 36.26], [-5.3, 0.15, 34.2], [-3.78, 0.69, 32.16], [-4.97, 1.81, 31.07], [-5.33, 0.24, 30.0], [-1.87, 2.87, 40.55], [-3.42, 2.33, 38.39], [-3.11, 3.94, 37.34], [-1.86, 2.87, 36.26], [-3.43, 2.35, 34.19], [-1.85, 2.93, 32.16], [-3.1, 3.97, 30.95], [-3.31, 2.25, 30.12]], "largest_force_eV_per_A": 0.042}, "notes_on_the_results": {"warnings": ["The Fermi level has reached r²SCAN's own conduction band, whose carriers hold it back, so the barriers are less sure. The edges are read just behind the relaxed atoms.", "A negative barrier's size isn't reliable, since the edges were corrected after the charge had settled, and the k-mesh misses the band's extremum. It means that there is little or no barrier, and that the other is about the gap."]}, "run_times": ["structure search with the learned potential PET-MAD and D3 (101 atoms): 159 s on 16 vCPUs (AMD EPYC).", "r²SCAN+rVV10 potentials and edges of a bulk crystal in our DFT code (5 atoms): 4 s on 16 vCPUs (AMD EPYC).", "HSE06 band edges of a bulk crystal in our DFT code (5 atoms): 8 s on 16 vCPUs (AMD EPYC).", "r²SCAN+rVV10 relaxation of a slab in our DFT code, 5 runs (45 to 101 atoms): 51 to 740 s each on 16 vCPUs (AMD EPYC, Intel Xeon).", "r²SCAN+rVV10 single point of a slab in our DFT code, 5 runs (45 to 101 atoms): 49 to 306 s each on 16 vCPUs (AMD EPYC)."]}